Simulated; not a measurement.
{"formula": "Y3Pt2Si2", "space_group": "Cmcm", "property": "orbital make-up of the electronic states", "method": {"name": "r²SCAN, with Löwdin's projections of the states", "program": "our DFT code", "known_error": "In our tests on 61 crystals, our DFT code and VASP agreed within 0.05 eV on a centre and 1 point on a share nine times in ten, but another choice of orbitals often changes a share by 10 to 60% of itself, and typically moves a centre by 0.1 eV, or by 0.3 for an early metal's d and 0.7 for a metal's p."}, "notes": ["Our DFT code projects the states on free atoms' orbitals, made orthogonal by Löwdin's method, and our own script averages over energy, so counts and shares are approximate.", "A shell's centre is the mean energy of the middle 80% of its filled states, over all its element's atoms, and its marks are the means around their 10% and 90% points. Its count includes its share of the bonds, so a formally empty shell has one too.", "Energies are from the Fermi level, and states are counted down to −12 eV, or −17 for Y 4d and Si 3p. A shell may have gaps between its marks, so its centre is a mean and needn't be a level. Weight in a distant band can pull a mark far out, and the centre too.", "Densities of states are of both spins, and are converged to about 5%, except beside narrow peaks and in dips. Those at the Fermi level are averaged over about 0.1 eV, so beside a steep edge they take in its tail.", "The rest of the states lies in shells that aren't named, such as most elements' outer s, or in no orbital, as between the atoms. Most metals' empty p shells aren't projected on, so their neighbours' counts and shares take in part of that weight.", "The d shell of Y is wide enough to take in part of the neighbours' states, so its weight in the filled states and at the Fermi level can be too high.", "These states are calculated without spin–orbit coupling, which would split Pt 5d."], "structure": {"cell": {"a": 4.003, "b": 10.499, "c": 13.633}, "sites": [["Y", "4c", 0, 0.0052, 0.25], ["Y", "8f", 0, 0.2865, 0.603], ["Pt", "4a", 0, 0, 0], ["Pt", "4c", 0, 0.2933, 0.25], ["Si", "8f", 0, 0.4293, 0.09]], "relaxed_in": "r²SCAN", "starting_structure": "a guess, made by putting other elements into another crystal's structure, and relaxing or resizing it with learned potentials"}, "values": {"filled_shells": {"Y 4d": {"electrons_per_atom": 2.1, "centre_eV": -2.47, "lower_mark_eV": -6.3, "upper_mark_eV": -0.3}, "Pt 5d": {"electrons_per_atom": 8.9, "centre_eV": -4.04, "lower_mark_eV": -5.5, "upper_mark_eV": -2.5}, "Si 3p": {"electrons_per_atom": 3.1, "centre_eV": -3.31, "lower_mark_eV": -6.2, "upper_mark_eV": -0.9}}, "states_at_the_fermi_level_per_eV_per_atom": 0.57, "mean_states_per_eV_per_atom_in_ranges_from_the_fermi_level": {"−1.5 to 0 eV": 0.54, "−0.3 to 0 eV": 0.5, "0 to 0.3 eV": 0.55, "0 to 1.5 eV": 0.62}, "shares_at_the_fermi_level_percent": {"Y 4d": 55, "Si 3p": 17, "Pt 5d": 13, "the rest": 16}, "states_at_the_fermi_level_per_eV_per_atom_of_its_element": {"Y 4d": 0.72, "Pt 5d": 0.25, "Si 3p": 0.33}}, "ground_state": {"method": "r²SCAN", "program": "our DFT code", "energy_above_hull_meV_per_atom": 7, "magnetic_order": "none"}, "notes_on_the_results": {"notes": ["Within 1.5 eV of the Fermi level the density of states, per eV and atom and averaged over about 0.1 eV, is highest (0.90) at +1.05 eV. It stays above half of that from −0.23 to +1.33 eV. Within 1.5 eV of the Fermi level it is lowest (0.30) at +1.45 eV."]}, "run_times": {"this_property": ["Our DFT code, r²SCAN single point with density of states (14 atoms, 300 k-points, 1,620-point k-mesh for the density of states): 39 s on 16 vCPUs (AMD EPYC)."]}}